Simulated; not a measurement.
{"series": "Core-level shifts of Se in silicon", "what_changes": "its site, its partner and the charge", "about": "These values are gathered from the members' own records, and the series may have further members that aren't given here. A pair of members is compared in the methods that have both. The methods disagree on it if two put it in opposite orders, each by more than any stated margin, and it's otherwise too close to tell if one is within that margin. Signs are counted likewise. A percentage is null where the mean size is within the margin. Agreement between methods doesn't show that they're right.", "quantities": [{"quantity": "its Se 3d shift, against the line of Se_Si(0) in the same crystal, in eV", "methods_and_checks": ["Each is a ΔSCF shift in VASP, with a whole core hole, on r²SCAN's structure in a cell of 216 sites, and is positive for a higher binding energy. A small v is a vacancy. This method missed its lab check: r²SCAN's shifts of hosts' atoms were a mean 56% off those measured for the same bonds at surfaces, at interfaces and in films, mostly too large at charged defects and too small at neutral ones, and its shifts of guests were 89% off. That of Si–H in silicon had the wrong sign, and no metal's line was checked. With one k-point, atoms that should be alike beside a deep defect in silicon can differ in their places and shifts, and the most shifted of them is the one given. "], "members": [{"member": "Al_Si–Se_Si(+1)", "note": "The Se has 3 Si at 2.48 Å and 1 Al at 2.57 Å. With the hole in the reference the far atoms feel only part of the charge that they do of a hole in the perfect crystal (64% in r²SCAN, 72% in HSE06 and 62% in PBEsol). So some charge may have fallen towards that hole, or another final state may lie close by, and this shift is less sure.", "r²SCAN": 0.91, "HSE06": 0.95, "PBEsol": 0.8}, {"member": "As_Si–Se_Si(+1)", "note": "The Se has 3 Si at 2.39 Å. With the hole in the reference the far atoms feel only part of the charge that they do of a hole in the perfect crystal (64% in r²SCAN, 72% in HSE06 and 62% in PBEsol). So some charge may have fallen towards that hole, or another final state may lie close by, and this shift is less sure.", "r²SCAN": 0.04, "HSE06": 0.07, "PBEsol": 0.03}, {"member": "Au_Si–Se_Si(-1)", "note": "The Se has 3 Si at 2.42 Å and 1 Au at 2.73 Å. With the hole the lowest empty level lies only 0.02 eV in r²SCAN above the highest filled one, at this k-point. So some charge may have fallen towards that hole, or another final state may lie close by, and this shift is less sure. With the hole in the reference the far atoms feel only part of the charge that they do of a hole in the perfect crystal (64% in r²SCAN and 72% in HSE06). So some charge may have fallen towards that hole, or another final state may lie close by, and this shift is less sure.", "r²SCAN": 0.04, "HSE06": 0.08}, {"member": "B_Si–Se_Si(+1)", "note": "The Se has 1 B at 2.46 Å and 3 Si at 2.50 Å. With the hole the lowest empty level lies only 0.12 eV in PBEsol above the highest filled one, at this k-point. So some charge may have fallen towards that hole, or another final state may lie close by, and this shift is less sure. With the hole in the reference the far atoms feel only part of the charge that they do of a hole in the perfect crystal (64% in r²SCAN, 72% in HSE06 and 62% in PBEsol). So some charge may have fallen towards that hole, or another final state may lie close by, and this shift is less sure.", "r²SCAN": 0.87, "HSE06": 0.93, "PBEsol": 0.79}, {"member": "Bi_Si–Se_Si(+1)", "note": "The Se has 3 Si at 2.41 Å and 1 Bi at 3.21 Å. With the hole in the reference the far atoms feel only part of the charge that they do of a hole in the perfect crystal (64% in r²SCAN, 72% in HSE06 and 62% in PBEsol). So some charge may have fallen towards that hole, or another final state may lie close by, and this shift is less sure.", "r²SCAN": 0.1, "HSE06": 0.15, "PBEsol": 0.1}, {"member": "Ga_Si–Se_Si(+1)", "note": "The Se has 3 Si at 2.46 to 2.47 Å and 1 Ga at 2.65 Å. With the hole in the reference the far atoms feel only part of the charge that they do of a hole in the perfect crystal (65% in r²SCAN, 73% in HSE06 and 61% in PBEsol). So some charge may have fallen towards that hole, or another final state may lie close by, and this shift is less sure.", "r²SCAN": 0.8, "HSE06": 0.85, "PBEsol": 0.71}, {"member": "Ge_Si–Se_Si(+2)", "note": "The Se has 3 Si at 2.49 Å and 1 Ge at 2.62 Å. With the hole the lowest empty level lies only 0.05 eV in PBEsol above the highest filled one, at this k-point, and the far atoms feel only part of the charge that they do of a hole in the perfect crystal (72% in PBEsol). So some charge may have fallen towards that hole, or another final state may lie close by, and this shift is less sure. With the hole in the reference the far atoms feel only part of the charge that they do of a hole in the perfect crystal (65% in r²SCAN, 73% in HSE06 and 61% in PBEsol). So some charge may have fallen towards that hole, or another final state may lie close by, and this shift is less sure.", "r²SCAN": 1.23, "HSE06": 1.3, "PBEsol": 1.11}, {"member": "Ge_Si–Se_Si(0)", "note": "The Se has 3 Si at 2.49 to 2.53 Å and 1 Ge at 2.68 Å. With the hole the far atoms feel only part of the charge that they do of a hole in the perfect crystal (68% in r²SCAN, 73% in HSE06 and 62% in PBEsol). So some charge may have fallen towards that hole, or another final state may lie close by, and this shift is less sure. With the hole in the reference the far atoms feel only part of the charge that they do of a hole in the perfect crystal (65% in r²SCAN, 73% in HSE06 and 61% in PBEsol). So some charge may have fallen towards that hole, or another final state may lie close by, and this shift is less sure.", "r²SCAN": -0.09, "HSE06": -0.09, "PBEsol": -0.08}, {"member": "In_Si–Se_Si(+1)", "note": "The Se has 3 Si at 2.45 Å and 1 In at 2.77 Å. With the hole in the reference the far atoms feel only part of the charge that they do of a hole in the perfect crystal (64% in r²SCAN, 72% in HSE06 and 62% in PBEsol). So some charge may have fallen towards that hole, or another final state may lie close by, and this shift is less sure.", "r²SCAN": 0.75, "HSE06": 0.81, "PBEsol": 0.66}, {"member": "N_Si–Se_Si(+1)", "note": "The Se has 3 Si at 2.42 Å. With the hole in the reference the far atoms feel only part of the charge that they do of a hole in the perfect crystal (64% in r²SCAN, 73% in HSE06 and 61% in PBEsol). So some charge may have fallen towards that hole, or another final state may lie close by, and this shift is less sure.", "r²SCAN": 0.4, "HSE06": 0.44, "PBEsol": 0.34}, {"member": "Pt_Si–Se_Si(+2)", "note": "The Se has 3 Si at 2.44 to 2.46 Å and 1 Pt at 2.52 Å. With the hole in the reference the far atoms feel only part of the charge that they do of a hole in the perfect crystal (64% in r²SCAN, 72% in HSE06 and 62% in PBEsol). So some charge may have fallen towards that hole, or another final state may lie close by, and this shift is less sure.", "r²SCAN": 0.96, "HSE06": 1.04, "PBEsol": 0.86}, {"member": "S_Si–Se_Si(+2)", "note": "The Se has 3 Si at 2.40 to 2.41 Å. With the hole in the reference the far atoms feel only part of the charge that they do of a hole in the perfect crystal (64% in r²SCAN, 72% in HSE06 and 62% in PBEsol). So some charge may have fallen towards that hole, or another final state may lie close by, and this shift is less sure.", "r²SCAN": 0.54, "HSE06": 0.58, "PBEsol": 0.48}, {"member": "S_Si–Se_Si(0)", "note": "The Se has 3 Si at 2.41 to 2.42 Å. With the hole in the reference the far atoms feel only part of the charge that they do of a hole in the perfect crystal (64% in r²SCAN, 72% in HSE06 and 62% in PBEsol). So some charge may have fallen towards that hole, or another final state may lie close by, and this shift is less sure.", "r²SCAN": -0.5, "HSE06": -0.51, "PBEsol": -0.46}, {"member": "Sb_Si–Se_Si(+1)", "note": "The Se has 3 Si at 2.40 Å. With the hole in the reference the far atoms feel only part of the charge that they do of a hole in the perfect crystal (64% in r²SCAN, 72% in HSE06 and 62% in PBEsol). So some charge may have fallen towards that hole, or another final state may lie close by, and this shift is less sure.", "r²SCAN": 0.06, "HSE06": 0.1, "PBEsol": 0.06}, {"member": "Se_Si(+2)", "note": "The Se has 4 Si at 2.51 Å. With the hole the lowest empty level lies only 0.03 eV in PBEsol above the highest filled one, at this k-point, and the far atoms feel only part of the charge that they do of a hole in the perfect crystal (73% in r²SCAN and 68% in PBEsol). So some charge may have fallen towards that hole, or another final state may lie close by, and this shift is less sure. With the hole in the reference the far atoms feel only part of the charge that they do of a hole in the perfect crystal (64% in r²SCAN, 72% in HSE06 and 62% in PBEsol). So some charge may have fallen towards that hole, or another final state may lie close by, and this shift is less sure.", "r²SCAN": 1.36, "HSE06": 1.43, "PBEsol": 1.22}, {"member": "Se_Si–Cl_i(+1)", "note": "The Se has 6 Si at 2.40 to 2.98 Å and 1 Cl at 2.69 Å. With the hole in the reference the far atoms feel only part of the charge that they do of a hole in the perfect crystal (64% in r²SCAN, 72% in HSE06 and 62% in PBEsol). So some charge may have fallen towards that hole, or another final state may lie close by, and this shift is less sure.", "r²SCAN": 0.03, "HSE06": 0.07, "PBEsol": 0.06}, {"member": "Se_Si–F_i(+1)", "note": "The Se has 6 Si at 2.40 to 3.04 Å and 1 F at 2.49 Å. With the hole in the reference the far atoms feel only part of the charge that they do of a hole in the perfect crystal (64% in r²SCAN, 73% in HSE06 and 61% in PBEsol). So some charge may have fallen towards that hole, or another final state may lie close by, and this shift is less sure.", "r²SCAN": 0.08, "HSE06": 0.13, "PBEsol": 0.09}, {"member": "Se_Si–H_i(+1)", "note": "The Se has 4 Si at 2.44 to 3.15 Å. With the hole in the reference the far atoms feel only part of the charge that they do of a hole in the perfect crystal (64% in r²SCAN, 72% in HSE06 and 62% in PBEsol). So some charge may have fallen towards that hole, or another final state may lie close by, and this shift is less sure.", "r²SCAN": 0.53, "HSE06": 0.58, "PBEsol": 0.46}, {"member": "Se_Si–N_i(+1)", "note": "The Se has 4 Si at 2.41 to 3.08 Å. With the hole in the reference the far atoms feel only part of the charge that they do of a hole in the perfect crystal (64% in r²SCAN, 73% in HSE06 and 61% in PBEsol). So some charge may have fallen towards that hole, or another final state may lie close by, and this shift is less sure.", "r²SCAN": 0.44, "HSE06": 0.48, "PBEsol": 0.38}, {"member": "Se_Si–Ni_i(+2)", "note": "The Se has 1 Ni at 2.33 Å and 4 Si at 2.45 to 2.68 Å. With the hole the lowest empty level lies only 0.14 eV in r²SCAN above the highest filled one, at this k-point. So some charge may have fallen towards that hole, or another final state may lie close by, and this shift is less sure. With the hole in the reference the far atoms feel only part of the charge that they do of a hole in the perfect crystal (65% in r²SCAN and 73% in HSE06). So some charge may have fallen towards that hole, or another final state may lie close by, and this shift is less sure.", "r²SCAN": 1.05, "HSE06": 1.13}, {"member": "Se_Si–Ni_i(0)", "note": "The Se has 4 Si at 2.48 to 2.65 Å. With the hole the far atoms feel only part of the charge that they do of a hole in the perfect crystal (68% in r²SCAN and 72% in PBEsol). So some charge may have fallen towards that hole, or another final state may lie close by, and this shift is less sure. With the hole in the reference the far atoms feel only part of the charge that they do of a hole in the perfect crystal (65% in r²SCAN, 73% in HSE06 and 61% in PBEsol). So some charge may have fallen towards that hole, or another final state may lie close by, and this shift is less sure.", "r²SCAN": -0.07, "HSE06": -0.07, "PBEsol": -0.07}, {"member": "Se_Si–O_i(+2)", "note": "The Se has 4 Si at 2.43 to 2.53 Å and 1 O at 2.92 Å. With the hole the lowest empty level lies only 0.10 eV in PBEsol above the highest filled one, at this k-point. So some charge may have fallen towards that hole, or another final state may lie close by, and this shift is less sure. With the hole in the reference the far atoms feel only part of the charge that they do of a hole in the perfect crystal (64% in r²SCAN, 73% in HSE06 and 61% in PBEsol). So some charge may have fallen towards that hole, or another final state may lie close by, and this shift is less sure.", "r²SCAN": 1.26, "HSE06": 1.33, "PBEsol": 1.13}, {"member": "Se_Si–O_i(0)", "note": "The Se has 4 Si at 2.43 to 2.62 Å and 1 O at 2.91 Å. With the hole the far atoms feel only part of the charge that they do of a hole in the perfect crystal (74% in r²SCAN and 71% in PBEsol). So some charge may have fallen towards that hole, or another final state may lie close by, and this shift is less sure. With the hole in the reference the far atoms feel only part of the charge that they do of a hole in the perfect crystal (64% in r²SCAN, 73% in HSE06 and 61% in PBEsol). So some charge may have fallen towards that hole, or another final state may lie close by, and this shift is less sure.", "r²SCAN": -0.06, "HSE06": -0.06, "PBEsol": -0.04}, {"member": "Se_Si–Se_Si(+2)", "note": "The Se has 3 Si at 2.39 to 2.40 Å. With the hole in the reference the far atoms feel only part of the charge that they do of a hole in the perfect crystal (64% in r²SCAN, 72% in HSE06 and 62% in PBEsol). So some charge may have fallen towards that hole, or another final state may lie close by, and this shift is less sure.", "r²SCAN": 0.46, "HSE06": 0.49, "PBEsol": 0.41}, {"member": "Se_Si–Se_Si(0)", "note": "The Se has 3 Si at 2.41 to 2.42 Å. With the hole the far atoms feel only part of the charge that they do of a hole in the perfect crystal (72% in r²SCAN, 72% in HSE06 and 71% in PBEsol). So some charge may have fallen towards that hole, or another final state may lie close by, and this shift is less sure. With the hole in the reference the far atoms feel only part of the charge that they do of a hole in the perfect crystal (64% in r²SCAN, 72% in HSE06 and 62% in PBEsol). So some charge may have fallen towards that hole, or another final state may lie close by, and this shift is less sure.", "r²SCAN": -0.58, "HSE06": -0.6, "PBEsol": -0.5}, {"member": "Se_Si–Sn_Si(+2)", "note": "The Se has 3 Si at 2.48 Å and 1 Sn at 2.74 Å. With the hole the lowest empty level lies only 0.11 eV in PBEsol above the highest filled one, at this k-point, and the far atoms feel only part of the charge that they do of a hole in the perfect crystal (75% in PBEsol). So some charge may have fallen towards that hole, or another final state may lie close by, and this shift is less sure. With the hole in the reference the far atoms feel only part of the charge that they do of a hole in the perfect crystal (64% in r²SCAN, 72% in HSE06 and 62% in PBEsol). So some charge may have fallen towards that hole, or another final state may lie close by, and this shift is less sure.", "r²SCAN": 1.18, "HSE06": 1.25, "PBEsol": 1.06}, {"member": "Se_Si–Sn_Si(0)", "note": "The Se has 3 Si at 2.53 Å and 1 Sn at 2.70 Å. With the hole the far atoms feel only part of the charge that they do of a hole in the perfect crystal (71% in r²SCAN, 75% in HSE06 and 58% in PBEsol). So some charge may have fallen towards that hole, or another final state may lie close by, and this shift is less sure. With the hole in the reference the far atoms feel only part of the charge that they do of a hole in the perfect crystal (64% in r²SCAN, 72% in HSE06 and 62% in PBEsol). So some charge may have fallen towards that hole, or another final state may lie close by, and this shift is less sure.", "r²SCAN": -0.14, "HSE06": -0.14, "PBEsol": -0.12}, {"member": "Se_Si–Te_Si(+2)", "note": "The Se has 3 Si at 2.40 Å. With the hole the lowest empty level lies only 0.19 eV in PBEsol above the highest filled one, at this k-point. So some charge may have fallen towards that hole, or another final state may lie close by, and this shift is less sure. With the hole in the reference the far atoms feel only part of the charge that they do of a hole in the perfect crystal (64% in r²SCAN, 72% in HSE06 and 62% in PBEsol). So some charge may have fallen towards that hole, or another final state may lie close by, and this shift is less sure.", "r²SCAN": 0.33, "HSE06": 0.37, "PBEsol": 0.32}, {"member": "Se_Si–Te_Si(0)", "note": "The Se has 3 Si at 2.43 Å. With the hole the far atoms feel only part of the charge that they do of a hole in the perfect crystal (74% in r²SCAN, 73% in HSE06 and 74% in PBEsol). So some charge may have fallen towards that hole, or another final state may lie close by, and this shift is less sure. With the hole in the reference the far atoms feel only part of the charge that they do of a hole in the perfect crystal (64% in r²SCAN, 72% in HSE06 and 62% in PBEsol). So some charge may have fallen towards that hole, or another final state may lie close by, and this shift is less sure.", "r²SCAN": -0.89, "HSE06": -0.9, "PBEsol": -0.78}, {"member": "Se_Si–Zn_Si(0)", "note": "The Se has 3 Si at 2.45 Å and 1 Zn at 2.63 Å. With the hole in the reference the far atoms feel only part of the charge that they do of a hole in the perfect crystal (65% in r²SCAN, 73% in HSE06 and 61% in PBEsol). So some charge may have fallen towards that hole, or another final state may lie close by, and this shift is less sure.", "r²SCAN": 0.43, "HSE06": 0.48, "PBEsol": 0.36}], "agreement": {"margin": 0.1, "all methods": {"on_each_member's_sign": {"agree": 21, "disagree": 0, "too_close_to_tell": 9}, "on_each_pair's_order": {"agree": 379, "disagree": 0, "too_close_to_tell": 56}}, "HSE06 against r²SCAN": {"on_each_member's_sign": {"agree": 21, "disagree": 0, "too_close_to_tell": 9}, "on_each_pair's_order": {"agree": 383, "disagree": 0, "too_close_to_tell": 52}, "mean_difference": 0.0383, "mean_absolute_difference_as_percent_of_the_mean_size": 7.6, "mean_absolute_difference_in_changes_between_members_as_percent_of_their_mean_size": 4.8}, "PBEsol against r²SCAN": {"on_each_member's_sign": {"agree": 20, "disagree": 0, "too_close_to_tell": 8}, "on_each_pair's_order": {"agree": 330, "disagree": 0, "too_close_to_tell": 48}, "mean_difference": -0.0375, "mean_absolute_difference_as_percent_of_the_mean_size": 11.2, "mean_absolute_difference_in_changes_between_members_as_percent_of_their_mean_size": 11.3}}}]}